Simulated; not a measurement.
{"title": "Diffusion of Ag through HfN, as an interstitial", "series": ["Ag in conducting nitrides, between the sites", "Guests in HfN, between the sites"], "method": "Plane-wave PAW DFT in our DFT code, in a neutral periodic cell of the ideal crystal, of fixed size, at 0 K, with no zero-point energy or spin–orbit coupling. The learned potential PET-OMat-S 1.0 proposed starting structures, and gives none of the values. r²SCAN relaxed them with quicker settings: a 2×2×2 k-mesh, a smearing of 0.2 eV, coarser grids, larger cores for a host's late metals, and plane waves that fade out around 390 eV. r²SCAN's energies are single points at those structures, on a 6×6×6 mesh (interpolated from a coarser one) with that cutoff at 510 eV and a search for lower electronic and magnetic states, and are extrapolated from a smearing of 0.1 eV to none. PBEsol, RPBE and optB86b-vdW gave single points on the coarse mesh, with spin only where r²SCAN has moments and with those structures stretched to each one's own lattice, and take r²SCAN's correction for the mesh. HSE06 did likewise at r²SCAN's lattice, for r²SCAN's lowest form and highest saddle alone, though a hybrid on so coarse a mesh is unreliable in a conductor.", "search": "The potential found 9 forms and tried 57 paths between them. r²SCAN then made 14 relaxations, screened the saddles that could matter by single points, and made 4 climbing-image elastic bands, from bent starts. No saddle's vibrations were calculated. The search lets the guest push out a host atom that stays near, but adds no other defect to the ideal crystal. This is diffusion through the perfect lattice, while in a real film grain boundaries are often much faster.", "definitions": "The migration barrier is the highest saddle of the lowest path found on which the guest can travel without end, over the defect's lowest form. The highest saddle over the guest's own element is the solution energy plus the barrier. The guest comes from face-centred cubic Ag. A relaxation volume is by how much the defect would swell a free crystal, and directions are on the conventional cell's three axes.", "known_errors": "Interstitials' barriers in compounds haven't been checked against measurements. In tests, a final mesh 1.6 times as dense moved 9 barriers by 0.01 eV on average (0.4% of their size, and 0.03 eV at most), and 21 vacancies' formation energies by 0.03 eV on average (1.4% of their size, and 0.13 eV at most). Cells of twice the size moved 14 barriers by 0.09 eV on average (3.0% of their size, and 0.39 eV at most), and 12 vacancies' formation energies by 0.07 eV on average (2.3% of their size, and 0.29 eV at most). VASP in our DFT code's place moved 7 barriers by 0.01 eV on average (0.3% of their size, and 0.02 eV at most), and 4 vacancies' formation energies by 0.01 eV on average (0.3% of their size, and 0.02 eV at most). The search can miss a lower path or form. Of 53 routes that a test searched again, twice as hard and with other potentials, 4 ended with a saddle or a resting form over 0.1 eV lower, and 2 with one that much higher, by up to 23% of the barrier. ", "host": {"name": "HfN", "structure": "rock salt", "space_group": "Fm-3m (225)", "r²SCAN lattice constants, Å": [4.526, 4.526, 4.526], "r²SCAN bulk modulus, GPa": 282, "supercell": "128 sites, at least 12.8 Å from their images", "formation energy, eV per atom": {"r²SCAN": -1.88, "PBEsol": -1.88, "RPBE": -1.46, "optB86b-vdW": -1.88}, "r²SCAN mean Bader charges, e": {"Hf": 2.02, "N": -2.02}, "r²SCAN chemical potentials, in eV from the pure elements'": {"Hf-rich (where N vacancies cost nothing)": {"Hf": -0.43, "N": -3.33}, "N-rich (where Hf vacancies cost nothing)": {"Hf": -1.31, "N": -2.44}}}, "values": {"migration barrier, eV": {"r²SCAN": 1.94, "PBEsol": 1.81, "RPBE": 1.91, "optB86b-vdW": 1.86, "HSE06": 2.14}, "solution energy, eV": {"r²SCAN": 10.94, "PBEsol": 10.93, "RPBE": 10.36, "optB86b-vdW": 10.76}, "highest saddle over the guest's own element, eV": {"r²SCAN": 12.87, "PBEsol": 12.74, "RPBE": 12.27, "optB86b-vdW": 12.62}, "directions": "That barrier is for travel in all three dimensions.", "with the guest never resting on a host atom's site": {"lowest such form over the lowest of all, eV": {"r²SCAN": 1.46, "PBEsol": 1.33, "RPBE": 1.5, "optB86b-vdW": 1.42}, "migration barrier from that form, eV": {"r²SCAN": 0.48, "PBEsol": 0.48, "RPBE": 0.42, "optB86b-vdW": 0.44}}, "agreement": "r²SCAN, PBEsol, RPBE and optB86b-vdW put the migration barrier from 1.81 to 1.94 eV, a spread of 7% of r²SCAN's value."}, "rates": {"about": "Each is log₁₀ of a rate in s⁻¹, as ν exp(−E/kT) with that functional's energy. ν is 2 THz, the frequency in a sine-shaped well of the limiting hop's r²SCAN height, length and mass. That leaves out the entropy and the number of equivalent hops, which can add two or more decades, and an error of 0.1 eV is 0.75 decades at 400 °C.", "one interstitial's passages over the highest saddle": {"100 °C": {"r²SCAN": -13.9, "PBEsol": -12.2, "RPBE": -13.5, "optB86b-vdW": -12.9}, "400 °C": {"r²SCAN": -2.2, "PBEsol": -1.3, "RPBE": -2.0, "optB86b-vdW": -1.7}, "800 °C": {"r²SCAN": 3.2, "PBEsol": 3.8, "RPBE": 3.3, "optB86b-vdW": 3.5}}}, "the lowest form, in r²SCAN": {"form": "The guest is on a site of N, 0.16 Å from its centre. An atom of N (2.0 Å from the guest) lies off the sites, 2.01 Å from an atom of Hf.", "guest's nearest atoms' distances, Å": {"N": [2.03], "Hf": [2.44, 2.44, 2.44, 2.57, 2.57, 2.57]}, "guest's Bader charge, e": -1.11, "guest's Bader volume, Å³": 17.5, "guest's moment, μB": 0.0, "relaxation volume, Å³": 27.6, "atoms around the guest (x y z from it, Å)": "N -1.17 -1.17 1.17; Hf 2.44 -0.09 0.09; Hf -0.09 2.44 0.09; Hf -0.09 -0.09 -2.44; Hf -0.10 -2.56 0.09; Hf -2.56 -0.10 0.09; Hf -0.09 -0.09 2.56; N 2.21 2.21 0.09; N -0.09 2.21 -2.21; N 2.21 -0.09 -2.21; N 2.18 -0.10 2.39; N -0.10 2.18 2.39; N -0.09 -2.39 -2.18; N -2.39 -0.09 -2.18; N 2.18 -2.40 0.09; N -2.40 2.18 0.09"}, "the highest saddle, in r²SCAN": {"on a hop in which": "the guest moves 2.26 Å", "guest's nearest atoms' distances, Å": {"N": [1.97, 1.97], "Hf": [2.29, 2.29]}, "guest's Bader charge, e": 0.1, "guest's Bader volume, Å³": 12.8, "guest's moment, μB": 0.0, "relaxation volume, Å³": 27.2, "atoms around the guest (x y z from it, Å)": "N -1.39 1.39 0.00; N 1.39 -1.39 0.00; Hf -1.62 -1.62 0.00; Hf 1.62 1.62 0.00; N 1.19 1.19 2.21; N -1.19 -1.19 -2.21; N -1.19 -1.19 2.22; N 1.19 1.19 -2.22; Hf -1.15 1.16 2.29; Hf 1.16 -1.15 2.29; Hf -1.16 1.15 -2.29; Hf 1.15 -1.16 -2.29"}, "path": {"about": "Energies here are r²SCAN's with the quicker settings, over form A, which is the lowest with the final ones. These hops can be repeated without end, and each round advances the guest by 2.26 Å along [0 0 1] on average.", "forms": {"A": {"energy, eV": 0.0, "form": "The guest is on a site of N, 0.16 Å from its centre. An atom of N (2.0 Å from the guest) lies off the sites, 2.01 Å from an atom of Hf."}, "B": {"energy, eV": 1.42, "form": "The guest lies off the sites, 1.94 Å from the nearest."}}, "hops": [{"from": "B", "to": "B", "in which": "the guest moves 2.26 Å", "top, eV": 1.89}]}, "run_times": ["r²SCAN relaxation of the perfect supercell, in our DFT code (128 atoms): 129 s on 16 vCPUs (AMD EPYC).", "r²SCAN single points at the full cutoff, on the fine mesh with a search for lower electronic states, and on the coarse mesh, in our DFT code, 4 runs (128 to 129 atoms): 49 to 58 s each on one H100.", "single points in PBEsol, RPBE, optB86b-vdW, in our DFT code, 2 runs (128 to 129 atoms): 206 to 1,372 s each on 8 vCPUs (AMD EPYC).", "relaxations of a reference crystal or molecule in each functional, in our DFT code, 8 runs (1 to 2 atoms): 8 to 22 s each on 8 vCPUs (AMD EPYC).", "a search for forms and paths with the learned potential PET-OMat-S 1.0, which only proposes structures (129 atoms): 1,271 s on 8 vCPUs (AMD EPYC).", "a stretch of the search for the lowest path, which is many r²SCAN relaxations and elastic bands, in our DFT code, 3 runs (129 atoms): 3 to 3,932 s each on 16 vCPUs (AMD EPYC).", "single points in HSE06, in our DFT code (129 atoms): 92 s on one H200."]}